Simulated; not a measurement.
{"material": "P6₃/mmc V₂AlC(0001) on Pnma Sb₂S₃(101)", "family": "metals on semiconductors and insulators", "design": {"substrate": "Sb2S3", "film": "V2AlC", "fit": 1}, "method": "One abrupt interface between two stoichiometric slabs in vacuum, at 0 K, with the film strained to the substrate. Indices are on the axes of each space group's standard setting. Each crystal was relaxed beforehand in r²SCAN+rVV10 in VASP. The learned potential PET-MAD ranked its faces and endings, and with D3 chose the arrangement, and but for magnetic metals and some other magnets set the film's thinning and inner displacements and each slab's far face, which DFT holds as they are. r²SCAN+rVV10 in our DFT code (PAW, 480 eV, dipole correction) relaxed up to 6 Å on each side of the interface, and the same atoms of each slab alone, for up to three pairs of endings. The values are those of the pair with the highest work of separation less the cost of its two cuts, which is the potential's less what the bare slabs gain in DFT. Band edges are those of the unstrained bulk crystals in HSE06, plus any spin–orbit shift from r²SCAN in VASP, lined up by the atoms' potentials in each slab's middle, and followed to the interface along any field there.", "check_against_measurements": {"summary": "The barriers were compared with published measurements on 249 pairs, whatever face was measured and with a pair's two barriers related by its measured gap, and were 0.45 eV off for electrons and 0.53 for holes (root mean square), with the largest misses on wide gaps. Their differences between two substrates under one metal beat predicting none, though for electrons only narrowly without the gaps of over 5 eV, but those between two metals on one substrate didn't: they were 0.44 eV off against 0.38, though 70% of those measured at 0.2 eV or more had the right sign. The works were compared with those of 62 pairs, mostly from liquid drops on ceramics or glass and then raised by 28% (the median by which the solid metals' calculated surface energies exceed their liquids' measured surface tensions), and were 0.76 J/m² too high on average, most of all on nitrides, SiC and diamond, and their differences were worse than predicting none (1.04 against 0.54 J/m²). The dipole is unchecked. Where two metals' barriers were calculated to differ by 0.65 eV or more, the measured difference was typically a third of that, so a ranking of metals is the calculation's, and may not hold in real contacts. The 25 electron barriers that were calculated at 0.6 eV or less, with 1.5 eV or more for holes, were 0.5 eV too low on average. About a fifth of the library was added after this comparison: most of its magnets, ordered alloys and semimetals, every crystal of over 24 atoms, and those with Pr, Nd or a noble gas. Eleven electron barriers with those metals, seven of them Cr's, were then 0.77 eV off, or 0.43 without Cr on BN, which was 2.2 eV too low. Three more were stopped unfinished.", "properties": {"electron barrier": {"bar": "missed, with an error in a change of substrate of 0.63 eV, against a bar of 0.40 and 1.31 for predicting no change", "least_change_taken_as_resolved": "0.65 eV"}, "hole barrier": {"bar": "missed, with an error in a change of substrate of 0.80 eV, against a bar of 0.40 and 1.71 for predicting no change", "least_change_taken_as_resolved": "0.8 eV"}}, "failed": {"a barrier's change between two metals on one substrate": "an error of 0.44 eV, against a bar of 0.40 and 0.38 for predicting no change", "work of separation": "an error in a change of 1.04 J/m², against a bar of 0.45 and 0.54 for predicting no change"}}, "known_limit": "Against measurements of liquid metals on crystals with a gap, this method's works of separation did worse than predicting no change. They are those of ideal, clean faces, and can be many times the measured ones, above all on diamond, SiC and nitrides.", "warnings": ["Nothing tests how far the two crystals would react in time, or whether this interface could be grown. Other faces, endings or oxygen contents can give very different values."], "caution": "Some of these results are doubtful; see the notes after them.", "substrate": {"formula": "Sb2S3", "space_group": "Pnma", "lattice_lengths_A": [11.443, 3.839, 11.22], "face": "(101)", "cells_in_the_ending": 1, "outer_planes_before_relaxing": "S, S at 1.3 Å, Sb at 1.7 Å, SbS at 2.1 Å", "on_the_relaxed_bare_face": "each element's outermost atom lies at a depth of 0.0 Å for S and 1.6 Å for Sb", "hse06_gap_eV": 1.78, "r2scan_rvv10_gap_without_spin_orbit_coupling_eV": 1.47, "spin_orbit_coupling_included": true, "bare_ionisation_energy_eV": 6.26, "bare_electron_affinity_eV": 4.47}, "film": {"formula": "V2AlC", "space_group": "P6_3/mmc", "lattice_lengths_A": [2.88, 2.88, 13.097], "face": "(0001)", "cells_in_the_ending": 1, "outer_planes_before_relaxing": "V, C at 1.1 Å, V at 2.3 Å", "on_the_relaxed_bare_face": "each element's outermost atom lies at a depth of 0.0 Å for V, 1.0 Å for C and 4.3 Å for Al", "note": "The lattice lengths are the unstrained crystal's, and the bare levels the strained film's.", "bare_work_function_eV": 4.87}, "fit": "17 cells of V₂AlC(0001) on 2 of Sb₂S₃(101), with [5-4-10] along [010], in 123.0 Å² and 256 atoms; the film is strained by +2.2% and −1.4% in the plane and −0.2% along its normal", "values": {"electron_barrier_eV": 1.05, "hole_barrier_eV": 0.74, "work_of_separation_J_per_m2": 3.23, "shortest_distance_across_A": 2.24, "interface_dipole_eV": -0.64}, "standard_errors": {}, "definitions": {"electron_barrier_eV": "The substrate's conduction edge less the Fermi level.", "hole_barrier_eV": "The Fermi level less the substrate's valence edge.", "work_of_separation_J_per_m2": "The energy to part the interface into two relaxed slabs, with the film still strained.", "shortest_distance_across_A": "The shortest distance between an atom of the substrate and one of the film.", "interface_dipole_eV": "How far joining raises the film's levels against the substrate's, from where a common vacuum level puts them."}, "search": ["the learned potential PET-MAD, with D3's dispersion, relaxed 32 placings of 2 pairs of endings, and has a work of separation of 3.67 J/m² for this one", "Sb₂S₃ ends, before relaxing and in one cell of its face, in S, S at 1.3 Å, Sb at 1.7 Å, SbS at 2.1 Å", "V₂AlC ends, before relaxing and in one cell of its face, in V, C at 1.1 Å, V at 2.3 Å"], "other_endings": [], "bonding": "shortest distance across 2.24 Å (V–S, the film's atom first); contacts within 1.17 times their covalent radii and 0.7 Å of both atoms' shortest: V–S 14.6 per nm² at 2.24–2.56 Å, V–Sb 8.9 per nm² at 2.60–3.17 Å", "structure": {"cell_A": [[7.678, 0.0, 0.0], [0.0, 16.026, 0.0], [0.0, 0.0, 50.4]], "symbols": "S S Sb S Sb Sb S Sb S S S S Sb S Sb Sb S Sb S S S S Sb S Sb Sb S Sb S S S S Sb S Sb Sb S Sb S S S S Sb S Sb Sb S Sb S S S S Sb S Sb Sb S Sb S S S S Sb S Sb Sb S Sb S S S S Sb S Sb Sb S Sb S S S S Sb S Sb Sb S Sb S S S S Sb S Sb Sb S Sb S S S S Sb S Sb Sb S Sb S S S S Sb S Sb Sb S Sb S S Al V C V Al V C V Al V C V Al V C V Al V C V Al V C V Al V C V Al V C V Al V C V Al V C V Al V C V Al V C V Al V C V Al V C V Al V C V Al V C V Al V C V Al V C V Al V C V Al V C V Al V C V Al V C V Al V C V Al V C V Al V C V Al V C V Al V C V Al V C V Al V C V Al V C V Al V C V Al V C V Al V C V Al V C V", "substrate_atoms": 120, "positions_from_the_learned_potential_A": [[2.88, 14.32, 6.66], [0.96, 11.51, 7.98], [0.96, 14.0, 8.24], [0.95, 8.05, 8.38], [2.87, 6.46, 8.73], [2.89, 10.73, 9.67], [0.96, 4.13, 9.75], [2.88, 2.11, 10.23], [2.88, 12.97, 10.63], [0.96, 0.45, 11.02], [2.87, 6.79, 11.19], [0.96, 10.22, 11.76], [0.95, 5.09, 12.01], [2.88, 3.07, 12.49], [0.96, 12.54, 12.59], [0.96, 0.81, 13.53], [2.88, 15.17, 13.67], [2.88, 9.3, 13.99], [2.88, 11.8, 14.31], [2.88, 6.21, 14.64], [0.96, 9.19, 15.66], [0.96, 3.59, 15.98], [0.96, 6.1, 16.31], [0.96, 0.22, 16.63], [2.88, 14.58, 16.77], [2.88, 2.83, 17.69], [0.96, 12.33, 17.77], [2.88, 10.3, 18.24], [2.88, 5.14, 18.58], [0.96, 8.61, 19.04], [2.88, 14.96, 19.27], [0.96, 2.4, 19.73], [0.96, 13.26, 20.06], [2.88, 11.23, 20.53], [0.96, 4.71, 20.61], [0.96, 8.98, 21.54], [2.88, 7.32, 21.68], [2.88, 1.44, 22.0], [2.88, 3.95, 22.32], [2.88, 14.38, 22.65], [0.96, 1.33, 23.67], [0.96, 11.76, 23.99], [0.96, 14.27, 24.32], [0.96, 8.39, 24.64], [2.88, 6.73, 24.78], [2.39, 10.53, 25.6], [1.01, 4.76, 25.54], [2.85, 2.16, 26.49], [2.83, 13.27, 26.8], [0.91, 0.71, 27.27], [2.9, 7.29, 27.19], [0.94, 10.39, 27.69], [0.98, 5.51, 27.87], [2.88, 3.59, 28.49], [0.9, 12.7, 28.34], [2.22, 1.16, 30.56], [2.8, 13.63, 31.07], [3.55, 7.81, 30.52], [3.16, 10.69, 31.05], [1.44, 5.49, 31.13], [6.72, 14.32, 6.66], [4.8, 11.51, 7.98], [4.8, 14.0, 8.24], [4.79, 8.05, 8.38], [6.71, 6.46, 8.73], [6.73, 10.73, 9.67], [4.8, 4.13, 9.75], [6.72, 2.11, 10.23], [6.72, 12.97, 10.63], [4.8, 0.45, 11.02], [6.71, 6.79, 11.19], [4.8, 10.22, 11.76], [4.79, 5.09, 12.01], [6.72, 3.07, 12.49], [4.79, 12.54, 12.59], [4.8, 0.81, 13.53], [6.72, 15.17, 13.67], [6.72, 9.3, 13.99], [6.72, 11.8, 14.31], [6.72, 6.21, 14.64], [4.8, 9.19, 15.66], [4.8, 3.59, 15.98], [4.8, 6.1, 16.31], [4.8, 0.22, 16.63], [6.72, 14.58, 16.77], [6.72, 2.83, 17.69], [4.8, 12.33, 17.77], [6.72, 10.3, 18.24], [6.72, 5.14, 18.58], [4.8, 8.61, 19.04], [6.72, 14.96, 19.27], [4.8, 2.4, 19.73], [4.8, 13.26, 20.06], [6.72, 11.23, 20.53], [4.8, 4.71, 20.61], [4.8, 8.98, 21.54], [6.72, 7.32, 21.68], [6.72, 1.44, 22.0], [6.72, 3.95, 22.32], [6.72, 14.38, 22.65], [4.8, 1.33, 23.67], [4.8, 11.76, 23.99], [4.8, 14.27, 24.32], [4.8, 8.39, 24.64], [6.72, 6.73, 24.78], [6.21, 10.53, 25.62], [4.84, 4.76, 25.6], [6.69, 2.19, 26.47], [6.64, 13.24, 26.76], [4.79, 0.71, 27.25], [6.71, 7.29, 27.24], [4.76, 10.35, 27.72], [4.85, 5.52, 27.92], [6.79, 3.63, 28.46], [4.76, 12.66, 28.37], [5.02, 1.85, 30.6], [7.35, 14.52, 31.07], [0.69, 8.74, 30.54], [6.38, 11.34, 31.03], [6.14, 6.63, 31.08], [6.68, 4.04, 43.74], [5.62, 5.3, 41.54], [5.01, 3.73, 40.42], [6.66, 4.05, 39.3], [5.6, 5.31, 37.15], [6.64, 4.05, 35.05], [4.97, 3.7, 33.92], [5.63, 5.26, 32.82], [1.27, 5.92, 43.74], [0.2, 7.18, 41.54], [7.27, 5.61, 40.42], [1.24, 5.93, 39.3], [0.18, 7.2, 37.15], [1.24, 5.96, 35.02], [7.27, 5.58, 33.9], [0.17, 7.09, 32.69], [3.98, 4.98, 43.74], [2.91, 6.24, 41.54], [2.3, 4.67, 40.42], [3.95, 4.99, 39.3], [2.89, 6.26, 37.15], [3.95, 4.99, 35.01], [2.3, 4.64, 33.94], [2.88, 6.19, 32.79], [0.81, 8.75, 43.74], [7.42, 10.01, 41.54], [6.82, 8.44, 40.42], [0.79, 8.76, 39.3], [7.4, 10.03, 37.15], [0.81, 8.74, 34.93], [6.83, 8.43, 33.81], [7.4, 10.05, 32.74], [3.52, 7.81, 43.74], [2.46, 9.07, 41.54], [1.85, 7.5, 40.42], [3.5, 7.82, 39.3], [2.44, 9.08, 37.15], [3.51, 7.83, 34.96], [1.86, 7.48, 33.81], [2.48, 9.11, 32.72], [6.23, 6.87, 43.74], [5.16, 8.12, 41.54], [4.56, 6.56, 40.42], [6.21, 6.87, 39.3], [5.15, 8.14, 37.15], [6.24, 6.89, 35.0], [4.57, 6.53, 33.87], [5.16, 8.03, 32.74], [0.36, 11.58, 43.74], [6.97, 12.84, 41.54], [6.36, 11.27, 40.42], [0.34, 11.59, 39.3], [6.95, 12.85, 37.15], [0.38, 11.61, 34.94], [6.39, 11.28, 33.94], [6.94, 12.86, 32.73], [3.07, 10.64, 43.74], [2.0, 11.89, 41.54], [1.4, 10.33, 40.42], [3.05, 10.64, 39.3], [1.98, 11.91, 37.15], [3.05, 10.65, 34.97], [1.4, 10.34, 33.8], [2.12, 11.94, 32.7], [5.78, 9.69, 43.74], [4.71, 10.95, 41.54], [4.11, 9.38, 40.42], [5.76, 9.7, 39.3], [4.69, 10.97, 37.15], [5.77, 9.68, 34.96], [4.13, 9.38, 33.83], [4.77, 10.95, 32.74], [7.59, 14.41, 43.74], [6.52, 15.67, 41.54], [5.91, 14.1, 40.42], [7.57, 14.42, 39.3], [6.5, 15.68, 37.15], [7.59, 14.42, 34.99], [5.93, 14.12, 33.88], [6.49, 15.7, 32.79], [2.62, 13.47, 43.74], [1.55, 14.72, 41.54], [0.95, 13.16, 40.42], [2.6, 13.47, 39.3], [1.53, 14.74, 37.15], [2.57, 13.48, 34.98], [0.94, 13.17, 33.8], [1.51, 14.74, 32.67], [5.33, 12.52, 43.74], [4.26, 13.78, 41.54], [3.66, 12.21, 40.42], [5.31, 12.53, 39.3], [4.24, 13.8, 37.15], [5.32, 12.54, 34.98], [3.68, 12.23, 33.85], [4.22, 13.83, 32.81], [7.14, 1.21, 43.74], [6.07, 2.47, 41.54], [5.46, 0.9, 40.42], [7.11, 1.22, 39.3], [6.05, 2.48, 37.15], [7.11, 1.19, 35.06], [5.45, 0.93, 33.97], [6.07, 2.47, 32.9], [2.17, 0.27, 43.74], [1.1, 1.52, 41.54], [0.49, 15.98, 40.42], [2.15, 0.28, 39.3], [1.08, 1.54, 37.15], [2.13, 0.24, 35.0], [0.47, 16.0, 33.86], [1.09, 1.59, 32.87], [4.88, 15.35, 43.74], [3.81, 0.58, 41.54], [3.2, 15.04, 40.42], [4.86, 15.36, 39.3], [3.79, 0.6, 37.15], [4.86, 15.36, 35.03], [3.19, 15.04, 33.88], [3.82, 0.61, 32.85], [1.72, 3.1, 43.74], [0.65, 4.35, 41.54], [0.04, 2.79, 40.42], [1.69, 3.1, 39.3], [0.63, 4.37, 37.15], [1.71, 3.1, 35.06], [0.03, 2.78, 34.01], [0.69, 4.31, 32.87], [4.43, 2.15, 43.74], [3.36, 3.41, 41.54], [2.75, 1.84, 40.42], [4.4, 2.16, 39.3], [3.34, 3.43, 37.15], [4.38, 2.16, 35.07], [2.75, 1.84, 33.93], [3.35, 3.37, 32.77]], "relaxed_positions_A": [[2.88, 14.32, 6.66], [0.96, 11.51, 7.98], [0.96, 14.0, 8.24], [0.95, 8.05, 8.38], [2.87, 6.46, 8.73], [2.89, 10.73, 9.67], [0.96, 4.13, 9.75], [2.88, 2.11, 10.23], [2.88, 12.97, 10.63], [0.96, 0.45, 11.02], [2.87, 6.79, 11.19], [0.96, 10.22, 11.76], [0.95, 5.09, 12.01], [2.88, 3.07, 12.49], [0.96, 12.54, 12.59], [0.96, 0.81, 13.53], [2.88, 15.17, 13.67], [2.88, 9.3, 13.99], [2.88, 11.8, 14.31], [2.88, 6.21, 14.64], [0.96, 9.19, 15.66], [0.96, 3.59, 15.98], [0.96, 6.1, 16.31], [0.96, 0.22, 16.63], [2.88, 14.58, 16.77], [2.88, 2.83, 17.69], [0.96, 12.33, 17.77], [2.88, 10.3, 18.24], [2.88, 5.14, 18.58], [0.96, 8.61, 19.04], [2.88, 14.96, 19.27], [0.96, 2.4, 19.73], [0.96, 13.26, 20.06], [2.88, 11.23, 20.53], [0.96, 4.71, 20.61], [0.96, 8.98, 21.54], [2.88, 7.32, 21.68], [2.88, 1.44, 22.0], [2.88, 3.95, 22.32], [2.88, 14.38, 22.65], [0.96, 1.33, 23.67], [0.96, 11.76, 23.99], [0.96, 14.27, 24.32], [0.96, 8.39, 24.64], [2.88, 6.73, 24.78], [2.44, 10.59, 25.61], [1.02, 4.75, 25.57], [2.87, 2.15, 26.5], [2.82, 13.22, 26.78], [0.94, 0.68, 27.27], [2.91, 7.3, 27.19], [0.93, 10.36, 27.67], [1.0, 5.5, 27.89], [2.87, 3.58, 28.51], [0.9, 12.65, 28.36], [2.22, 1.08, 30.59], [2.78, 13.65, 31.07], [3.58, 7.74, 30.55], [3.15, 10.72, 31.05], [1.42, 5.49, 31.13], [6.72, 14.32, 6.66], [4.8, 11.51, 7.98], [4.8, 14.0, 8.24], [4.79, 8.05, 8.38], [6.71, 6.46, 8.73], [6.73, 10.73, 9.67], [4.8, 4.13, 9.75], [6.72, 2.11, 10.23], [6.72, 12.97, 10.63], [4.8, 0.45, 11.02], [6.71, 6.79, 11.19], [4.8, 10.22, 11.76], [4.79, 5.09, 12.01], [6.72, 3.07, 12.49], [4.79, 12.54, 12.59], [4.8, 0.81, 13.53], [6.72, 15.17, 13.67], [6.72, 9.3, 13.99], [6.72, 11.8, 14.31], [6.72, 6.21, 14.64], [4.8, 9.19, 15.66], [4.8, 3.59, 15.98], [4.8, 6.1, 16.31], [4.8, 0.22, 16.63], [6.72, 14.58, 16.77], [6.72, 2.83, 17.69], [4.8, 12.33, 17.77], [6.72, 10.3, 18.24], [6.72, 5.14, 18.58], [4.8, 8.61, 19.04], [6.72, 14.96, 19.27], [4.8, 2.4, 19.73], [4.8, 13.26, 20.06], [6.72, 11.23, 20.53], [4.8, 4.71, 20.61], [4.8, 8.98, 21.54], [6.72, 7.32, 21.68], [6.72, 1.44, 22.0], [6.72, 3.95, 22.32], [6.72, 14.38, 22.65], [4.8, 1.33, 23.67], [4.8, 11.76, 23.99], [4.8, 14.27, 24.32], [4.8, 8.39, 24.64], [6.72, 6.73, 24.78], [6.25, 10.54, 25.62], [4.84, 4.75, 25.61], [6.71, 2.17, 26.48], [6.63, 13.22, 26.76], [4.8, 0.69, 27.29], [6.72, 7.29, 27.23], [4.76, 10.32, 27.7], [4.85, 5.54, 27.92], [6.79, 3.61, 28.48], [4.77, 12.61, 28.39], [5.04, 1.78, 30.63], [7.33, 14.51, 31.08], [0.68, 8.67, 30.55], [6.45, 11.32, 31.02], [6.15, 6.61, 31.09], [6.68, 4.04, 43.75], [5.61, 5.3, 41.55], [5.0, 3.73, 40.43], [6.65, 4.05, 39.3], [5.59, 5.32, 37.16], [6.64, 4.04, 35.05], [4.97, 3.69, 33.92], [5.63, 5.24, 32.82], [1.26, 5.93, 43.75], [0.19, 7.19, 41.55], [7.26, 5.62, 40.43], [1.23, 5.94, 39.3], [0.17, 7.2, 37.16], [1.23, 5.94, 35.01], [7.27, 5.58, 33.9], [0.17, 7.1, 32.69], [3.97, 4.99, 43.75], [2.9, 6.24, 41.55], [2.29, 4.68, 40.43], [3.94, 4.99, 39.3], [2.88, 6.26, 37.16], [3.94, 4.98, 35.01], [2.29, 4.64, 33.93], [2.89, 6.18, 32.78], [0.81, 8.76, 43.75], [7.41, 10.02, 41.55], [6.81, 8.45, 40.43], [0.78, 8.77, 39.3], [7.4, 10.03, 37.16], [0.81, 8.74, 34.93], [6.84, 8.43, 33.84], [7.42, 10.04, 32.75], [3.52, 7.82, 43.75], [2.45, 9.07, 41.55], [1.84, 7.51, 40.43], [3.49, 7.82, 39.3], [2.43, 9.09, 37.16], [3.52, 7.83, 34.96], [1.87, 7.48, 33.82], [2.49, 9.11, 32.68], [6.22, 6.87, 43.75], [5.16, 8.13, 41.55], [4.55, 6.56, 40.43], [6.2, 6.88, 39.3], [5.14, 8.15, 37.16], [6.23, 6.87, 35.0], [4.57, 6.54, 33.88], [5.19, 8.03, 32.75], [0.35, 11.59, 43.75], [6.96, 12.84, 41.55], [6.36, 11.28, 40.43], [0.33, 11.59, 39.3], [6.94, 12.86, 37.16], [0.39, 11.61, 34.95], [6.38, 11.26, 33.94], [6.95, 12.84, 32.72], [3.06, 10.64, 43.75], [2.0, 11.9, 41.55], [1.39, 10.33, 40.43], [3.04, 10.65, 39.3], [1.98, 11.92, 37.16], [3.05, 10.65, 34.96], [1.41, 10.34, 33.82], [2.12, 11.95, 32.71], [5.77, 9.7, 43.75], [4.7, 10.96, 41.55], [4.1, 9.39, 40.43], [5.75, 9.71, 39.3], [4.69, 10.98, 37.16], [5.77, 9.68, 34.97], [4.13, 9.38, 33.83], [4.79, 10.93, 32.72], [7.58, 14.41, 43.75], [6.51, 15.67, 41.55], [5.9, 14.1, 40.43], [7.56, 14.42, 39.3], [6.49, 15.69, 37.16], [7.56, 14.42, 34.98], [5.92, 14.11, 33.88], [6.47, 15.71, 32.78], [2.61, 13.47, 43.75], [1.54, 14.73, 41.55], [0.94, 13.16, 40.43], [2.59, 13.48, 39.3], [1.52, 14.75, 37.16], [2.57, 13.47, 34.98], [0.94, 13.17, 33.82], [1.52, 14.74, 32.69], [5.32, 12.53, 43.75], [4.25, 13.79, 41.55], [3.65, 12.22, 40.43], [5.3, 12.54, 39.3], [4.23, 13.8, 37.16], [5.32, 12.53, 34.98], [3.69, 12.23, 33.85], [4.23, 13.85, 32.83], [7.13, 1.22, 43.75], [6.06, 2.47, 41.55], [5.45, 0.91, 40.43], [7.11, 1.22, 39.3], [6.04, 2.49, 37.16], [7.1, 1.19, 35.06], [5.44, 0.92, 33.98], [6.09, 2.47, 32.92], [2.16, 0.27, 43.75], [1.09, 1.53, 41.55], [0.49, 15.99, 40.43], [2.14, 0.28, 39.3], [1.07, 1.55, 37.16], [2.12, 0.24, 35.01], [0.47, 16.0, 33.87], [1.09, 1.59, 32.88], [4.87, 15.36, 43.75], [3.8, 0.59, 41.55], [3.2, 15.05, 40.43], [4.85, 15.36, 39.3], [3.78, 0.61, 37.16], [4.86, 15.35, 35.04], [3.19, 15.04, 33.91], [3.83, 0.57, 32.86], [1.71, 3.1, 43.75], [0.64, 4.36, 41.55], [0.03, 2.79, 40.43], [1.69, 3.11, 39.3], [0.62, 4.38, 37.16], [1.69, 3.09, 35.06], [0.02, 2.77, 34.02], [0.67, 4.29, 32.86], [4.42, 2.16, 43.75], [3.35, 3.42, 41.55], [2.74, 1.85, 40.43], [4.4, 2.17, 39.3], [3.33, 3.43, 37.16], [4.37, 2.16, 35.05], [2.74, 1.83, 33.92], [3.33, 3.36, 32.78]], "largest_force_eV_per_A": 0.072}, "notes_on_the_results": {"warnings": ["The joined cell has rearranged, moving an atom of S in Sb₂S₃ by 4.1 Å, and another search could end elsewhere.", "The crystals have begun to react or mix, and the values include that. These atoms have lost at least half of their shortest bonds to their own crystal, and are bonded to the other: 2 Sb of Sb₂S₃ (from S to V) and 3 S of Sb₂S₃ (from Sb to V)."]}, "run_times": ["structure search with the learned potential PET-MAD and D3 (256 atoms): 691 s on 16 vCPUs (AMD EPYC).", "r²SCAN+rVV10 potentials and edges of a bulk crystal in our DFT code (20 atoms): 6 s on 16 vCPUs (AMD EPYC).", "HSE06 band edges of a bulk crystal in our DFT code (20 atoms): 18 s on 16 vCPUs (AMD EPYC).", "r²SCAN+rVV10 relaxation of a slab in our DFT code, 3 runs (120 to 256 atoms): 78 to 1,655 s each on 16 vCPUs (AMD EPYC, Intel Xeon).", "r²SCAN+rVV10 single point of a slab in our DFT code (256 atoms): 331 s on 60 vCPUs (Intel Xeon).", "r²SCAN+rVV10 single point of a slab in our DFT code, 2 runs (120 to 136 atoms): 39 to 116 s each on 16 vCPUs (AMD EPYC, Intel Xeon)."]}